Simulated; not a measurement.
{"reaction": "Si(CH3)3(N(CH3)2) + CH3SH → Si(CH3)2(N(CH3)2)(SCH3) + CH4", "what": "Protolysis in the gas: the CH3S of CH3SH takes the place of CH3 on Si, and that leaves with its H.", "about": "One reaction of two uncharged molecules in the gas. The first is a precursor for atomic layer or chemical vapour deposition, a fragment of one or the product of its earlier exchanges, and the other a co-reactant, etchant, by-product or radical that it may meet. Such reactions run where doses overlap, and are only analogues of those on a surface. The reaction was listed by rule, so the same pair may react faster in another way, and its molecules may never have been made. Each is taken as a monomer, though some, such as BH3 and many of Al's, dimerise. Formulas show which atoms are joined, and no multiple bonds.", "method": {"program": "PySCF 2.15.1, in Gaussian basis sets with density fitting. Elements beyond Kr have scalar-relativistic core potentials, and lighter ones no relativity.", "search": "The learned potential OrbMol-v2 searched each molecule's shapes, conformers and spins. It sought the path from random guesses with the bonds half made, and by drawing the free molecules together, and followed each saddle down on both sides. Isomers of one complex are taken to interconvert freely.", "structures": "The lowest few forms of each molecule and the lowest path's saddles were relaxed in ωB97X-D3(BJ), in def2-TZVP with def2-SVP on C and H. So were that path's intermediates, and the reactants' complex and the deepest one where the potential binds them by over 34 kJ/mol, in one whole spin. That functional also gave the harmonic vibrations (by finite differences), the dipoles, the Mayer bond orders and the Hirshfeld charges, whose free atoms are spherical, spin-restricted Hartree–Fock ones.", "energies": "Single points on those structures in def2-TZVPD, with no counterpoise correction. ωB97M-V is the main method, and each molecule has the spin that is lowest in it. Open shells are unrestricted, and so is a singlet saddle, pair's complex or molecule with a partly filled d shell, where ωB97X-D3(BJ) finds that lower. Those states were tested for stability only in that functional, from which the others start. The d⁰ molecules of Cr, Ru and Os were tested too, unless a doubt says otherwise, but are taken as open shells only where all four functionals prefer that by 8 kJ/mol or more, since exact exchange favours it. Other singlet molecules are restricted and untested. r²SCAN has no exact exchange, and usually puts barriers too low. Spin–orbit coupling is left out, but for the levels of free O, OH and halogen atoms, which are from separate first-order PBE0 runs in our DFT code.", "CCSD(T)": "On restricted Hartree–Fock orbitals with a frozen core, in def2-TZVPP, plus MP2's change on going to def2-QZVPP. It isn't extrapolated to a complete basis. Transition metals' outer s and p shells, and the d shells of Ga to Br and In to I, are correlated in these valence bases with no counterpoise correction, which overbinds their saddles and complexes (by up to 26 kJ/mol, or 39%, in a few tests in MP2).", "thermal_terms": "Ideal gases at 1 bar, of rigid rotors with unscaled harmonic vibrations, each in one conformer. The entropy of modes under about 100 cm⁻¹ is damped by Grimme's formula. All the methods share these terms.", "rates": "Transition-state theory from the free reactants over each saddle, with Eckart's tunnelling. That is in series with their meeting, as hard spheres 5 Å across, and with the products' parting, by detailed balance with such a meeting (or for a single product, with its falling apart at kT/h). They're forward rates, in the limit of high pressure, with any complex in a steady state. An error of 10 kJ/mol changes one eightfold at 300 °C. The shared entropies' error can be tenfold too, and isn't in the spread."}, "known_errors": ["Against measurements on small molecules, ωB97M-V missed three of our five marks. Its reaction enthalpies are off by 7 kJ/mol on average (8%) in 27 cases with no transition metal, which passed, and by 20 (24%) in 14 with one, which missed. Its 16 rates of abstraction are off threefold on average, which passed. Its 12 other rates are off twentyfold, and their changes between like cases by 106%, which missed. The worst are its only two of transition metals: Ti(NMe2)4 with NH3 is ten million times too slow, for no known reason, and Fe(CO)4 with H2, which changes spin, 20,000 times too fast. Its 20 activation energies are off by 7 kJ/mol (42%), which missed. In that order CCSD(T), which lacks that Ti case, is off by 6%, 16%, elevenfold, eightfold and 21%. Four more cases have no calculated rate. Nearly all the rates are of silanes and germanes, and none is of Mo, W, Ru, Rh or Ir, nor of an exchange between centres, a silylation, an addition to an oxo or a transfer of O.", "In 47 random cases with a rate, most of them small, a separate search from other random starts gave one over ten times higher in 1 (2%), by 300,000 times, and over ten times lower in 2.", "DFT refines only the potential's lowest saddle for a stage, unless that fails. "], "molecules": {"Si(CH3)3(N(CH3)2)": {"spin": "singlet", "reacting_bonds": ["Si–C 1.87 Å, order 1.13"], "charges_e": ["Si +0.41"], "dipole_D": 0.31, "symmetry_number": 1}, "CH3SH": {"spin": "singlet", "reacting_bonds": ["H–S 1.34 Å, order 0.98"], "dipole_D": 1.59, "symmetry_number": 1}, "Si(CH3)2(N(CH3)2)(SCH3)": {"spin": "singlet", "reacting_bonds": ["Si–S 2.14 Å, order 1.11"], "charges_e": ["Si +0.37"], "dipole_D": 2.04, "symmetry_number": 1}, "CH4": {"spin": "singlet", "reacting_bonds": ["H–C 1.10 Å, order 1.00"], "dipole_D": 0.0, "symmetry_number": 12}}, "reaction_enthalpy_at_298_K_kJ_mol": {"ωB97M-V": -71.6, "PW6B95-D3(BJ)": -77.5, "PBE0-D3(BJ)": -75.5, "r²SCAN-D4": -76.0, "CCSD(T)": -73.2, "range": "5.9 kJ/mol, 8% of their mean size", "signs": "agree"}, "of_which_zero_point_kJ_mol": 4.6, "reaction_entropy_at_298_K_J_mol_K": -26.5, "ωB97M-V_reaction_free_energy_at_1_bar_kJ_mol": {"100 °C": -61.4, "200 °C": -58.1, "300 °C": -54.7, "400 °C": -51.1}, "paths": [{"whole_spin": "singlet", "tries": 176, "path": "The lowest found. A lower one may exist.", "stages": [{"saddle_between": "the reactants' complex and the products' complex, by descents on the potential, whose saddle is like this one", "imaginary_mode_cm-1": "865i", "enthalpy_over_the_free_reactants_at_298_K_kJ_mol": {"ωB97M-V": 201.1, "PW6B95-D3(BJ)": 191.7, "PBE0-D3(BJ)": 182.9, "r²SCAN-D4": 180.1, "range": "21.0 kJ/mol, 11% of their mean size", "signs": "agree"}, "of_which_zero_point_kJ_mol": 3.8, "entropy_at_298_K_J_mol_K": -188.6, "parting": ["Si–C 2.22 Å, order 0.54", "H–S 1.79 Å, order 0.37"], "forming": ["Si–S 2.72 Å, order 0.43", "H–C 1.28 Å, order 0.48"], "other_bonds_between_the_two": ["Si–H 1.84 Å, order 0.16"], "charge_on_the_first_reactants_atoms_e": 0.23, "structure_Å": "C 0.00 0.00 0.00; H 0.52 0.95 -0.13; H 0.41 -0.72 -0.74; H 0.26 -0.39 1.00; N -1.44 0.16 -0.13; C -2.12 -1.11 0.03; H -1.94 -1.52 1.04; H -3.20 -1.00 -0.10; H -1.76 -1.86 -0.70; Si -2.13 1.46 -1.06; C -3.94 1.42 -0.66; H -4.30 2.46 -0.57; H -4.52 0.95 -1.46; H -4.14 0.89 0.29; C -1.03 2.92 -0.71; H -0.27 3.07 -1.49; H -1.66 3.82 -0.69; H -0.52 2.81 0.26; C -1.61 0.36 -2.92; H -2.11 -0.57 -2.64; H -1.66 0.46 -4.01; H -0.54 0.33 -2.65; C -1.65 3.69 -3.88; H -1.22 4.53 -3.32; H -0.86 2.93 -4.00; H -1.91 4.06 -4.89; S -3.11 3.02 -3.06; H -2.31 1.44 -2.89"}]}], "rates": {"°C": [100, 200, 300, 400], "log10_rate_constant_cm3_per_molecule_and_s": {"ωB97M-V": [-44.2, -38.1, -34.1, -31.3], "PW6B95-D3(BJ)": [-42.9, -37.1, -33.3, -30.6], "PBE0-D3(BJ)": [-41.6, -36.1, -32.5, -29.9], "r²SCAN-D4": [-41.2, -35.8, -32.2, -29.7], "range": [3.0, 2.3, 1.9, 1.6]}, "ωB97M-V_log10_chance_per_collision": [-34.8, -28.8, -24.8, -22.0], "ωB97M-V_limited_at_300_°C_by": "a saddle", "ωB97M-V_tunnelling_factor_at_the_highest_saddle": [1.7, 1.4, 1.2, 1.2]}, "run_times": ["search over shapes, conformers and spins, with the learned potential OrbMol-v2, 4 runs (5 to 23 atoms): 9 to 74 s each on 4 vCPUs (AMD EPYC, Intel Xeon).", "ωB97X-D3(BJ) relaxations and vibrations, and single points in four functionals, in PySCF, 2 runs (22 to 23 atoms): 660 to 1,293 s each on 8 vCPUs (AMD EPYC).", "ωB97X-D3(BJ) relaxations and vibrations, and single points in four functionals, in PySCF, 2 runs (5 to 6 atoms): 15 to 39 s each on 4 vCPUs (AMD EPYC).", "search for a reaction's path, with the learned potential OrbMol-v2, 2 runs (28 atoms): 1,318 to 1,439 s each on 16 vCPUs (AMD EPYC).", "ωB97X-D3(BJ) saddle search and vibrations, and single points in four functionals, in PySCF (28 atoms): 1,921 s on 8 vCPUs (AMD EPYC).", "CCSD(T) in a triple-zeta basis, and MP2 in that and a quadruple-zeta one, in PySCF, 2 runs (22 to 23 atoms): 2,165 to 4,433 s each on 32 vCPUs (AMD EPYC).", "CCSD(T) in a triple-zeta basis, and MP2 in that and a quadruple-zeta one, in PySCF, 2 runs (5 to 6 atoms): 7 to 28 s each on 4 vCPUs (AMD EPYC)."]}